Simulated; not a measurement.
{"material": "I-4 ZnAl₂Se₄(100) on P6₃mc GaN(11-20)", "family": "junctions of semiconductors and insulators", "design": {"substrate": "GaN", "film": "ZnAl2Se4", "fit": 1}, "method": "One abrupt interface between two stoichiometric slabs in vacuum, at 0 K, with the film strained to the substrate. Indices are on the axes of each space group's standard setting. Each crystal was relaxed beforehand in r²SCAN+rVV10 in VASP. The learned potential PET-MAD ranked its faces and endings, and with D3 chose the arrangement, and but for magnetic metals and some other magnets set the film's thinning and inner displacements and each slab's far face, which DFT holds as they are. r²SCAN+rVV10 in our DFT code (PAW, 480 eV, dipole correction) relaxed up to 6 Å on each side of the interface, and the same atoms of each slab alone, for up to three pairs of endings. The values are those of the pair with the highest work of separation less the cost of its two cuts, which is the potential's less what the bare slabs gain in DFT. Band edges are those of the unstrained bulk crystals in HSE06, plus any spin–orbit shift from r²SCAN in VASP, lined up by the atoms' potentials in each slab's middle, and followed to the interface along any field there.", "check_against_measurements": {"summary": "The valence offsets were compared with published measurements on 103 pairs, whatever face was measured, and the conduction offsets on 40, many of them derived from measured gaps. They were 0.91 and 0.93 eV off (root mean square). Half of the valence offsets were within 0.38 eV, but 19 missed by over 1 eV, and the worst by 3.9 eV. Sorted afterwards, those with a face that is said to be made neutral by a partly filled plane, or with a warning of a field, did no better than predicting no change, and those with a gap of over 6 eV were about 1.2 eV off. The work and the dipole are unchecked. About a fifth of the library was added after this comparison: most of its magnets, ordered alloys and semimetals, every crystal of over 24 atoms, and those with Pr, Nd or a noble gas.", "properties": {"valence offset": {"bar": "missed, with a mean error in a change of 0.92 eV, against a bar of 0.35 and 1.76 for predicting no change", "least_change_taken_as_resolved": "0.95 eV"}, "conduction offset": {"bar": "missed, with a mean error in a change of 0.70 eV, against a bar of 0.35 and 1.42 for predicting no change", "least_change_taken_as_resolved": "0.95 eV"}}}, "known_limit": "Our DFT code often warns that a k-mesh, which is shifted off Γ, lacks the crystal's symmetry. For 107 bulk crystals with that warning, the HSE06 gaps were within 0.1 eV of VASP's. Its effect on the slabs is untested.", "warnings": ["Nothing tests how far the two crystals would react in time, or whether this interface could be grown. Other faces, endings or oxygen contents can give very different values."], "caution": "Some of these results are doubtful; see the notes after them.", "substrate": {"formula": "GaN", "space_group": "P6_3mc", "lattice_lengths_A": [3.182, 3.182, 5.183], "face": "(11-20)", "cells_in_the_ending": 1, "outer_planes_before_relaxing": "Ga₂N₂, Ga₂N₂ at 1.6 Å", "on_the_relaxed_bare_face": "each element's outermost atom lies at a depth of 0.0 Å for N and 0.2 Å for Ga", "hse06_gap_eV": 3.2, "r2scan_rvv10_gap_without_spin_orbit_coupling_eV": 2.32, "spin_orbit_coupling_included": true, "bare_ionisation_energy_eV": 6.62, "bare_electron_affinity_eV": 3.43}, "film": {"formula": "ZnAl2Se4", "space_group": "I-4", "lattice_lengths_A": [5.543, 5.543, 10.852], "face": "(100)", "cells_in_the_ending": 1, "outer_planes_before_relaxing": "Se₂, ZnAl₂ at 1.5 Å, Se₄ at 2.8 Å (the cut goes through a plane of Se₄, and leaves it partly filled, with Se₂)", "on_the_relaxed_bare_face": "each element's outermost atom lies at a depth of 0.0 Å for Se, 1.3 Å for Al and 1.9 Å for Zn", "note": "The lattice lengths are the unstrained crystal's, and the bare levels the strained film's.", "hse06_gap_eV": 3.23, "r2scan_rvv10_gap_without_spin_orbit_coupling_eV": 2.89, "spin_orbit_coupling_included": true, "bare_ionisation_energy_eV": 7.26, "bare_electron_affinity_eV": 4.04}, "fit": "1 cell of ZnAl₂Se₄(100) on 2 of GaN(11-20), with [010] along [1-100], in 57.1 Å² and 145 atoms; the film is strained by −0.6% and −4.5% in the plane and +2.8% along its normal", "values": {"valence_offset_eV": -1.61, "conduction_offset_eV": -1.58, "work_of_separation_J_per_m2": 0.35, "shortest_distance_across_A": 2.6, "interface_dipole_eV": -0.97, "alignment": "staggered (type II), with the lower conduction edge in ZnAl₂Se₄ and the higher valence edge in GaN"}, "standard_errors": {}, "definitions": {"valence_offset_eV": "The film's valence edge less the substrate's.", "conduction_offset_eV": "The film's conduction edge less the substrate's.", "work_of_separation_J_per_m2": "The energy to part the interface into two relaxed slabs, with the film still strained.", "shortest_distance_across_A": "The shortest distance between an atom of the substrate and one of the film.", "interface_dipole_eV": "How far joining raises the film's levels against the substrate's, from where a common vacuum level puts them."}, "search": ["the learned potential PET-MAD, with D3's dispersion, relaxed 32 placings, and has a work of separation of 0.40 J/m² for this one", "GaN ends, before relaxing and in one cell of its face, in Ga₂N₂, Ga₂N₂ at 1.6 Å", "ZnAl₂Se₄ ends, before relaxing and in one cell of its face, in Se₂, ZnAl₂ at 1.5 Å, Se₄ at 2.8 Å (the cut goes through a plane of Se₄, and leaves it partly filled, with Se₂)"], "other_endings": [], "bonding": "shortest distance across 2.60 Å (Se–Ga, the film's atom first); contacts within 1.17 times their covalent radii and 0.7 Å of both atoms' shortest: Se–Ga 3.5 per nm² at 2.60–2.63 Å", "structure": {"cell_A": [[0.0, 5.512, 0.0], [-10.366, 0.0, 0.0], [0.0, 0.0, 53.76]], "symbols": "Ga Ga N N Ga Ga N N Ga Ga N N Ga Ga N N Ga Ga N N Ga Ga N N Ga Ga N N Ga Ga N N Ga Ga N N Ga Ga N N Ga Ga N N Ga Ga N N Ga Ga N N Ga Ga N N Ga Ga N N Ga Ga N N Ga Ga N N Ga Ga N N Ga Ga N N Ga Ga N N Ga Ga N N Ga Ga N N Ga Ga N N Ga Ga N N Se Se Zn Al Al Se Se Se Se Zn Al Al Se Se Se Se Zn Al Al Se Se Se Se Zn Al Al Se Se Se Se Zn Al Al Se Se Se Se Zn Al Al Se Se Se Se Zn Al Al Se Se", "substrate_atoms": 96, "positions_from_the_learned_potential_A": [[-0.13, 0.73, 7.22], [-2.72, 4.78, 7.22], [-1.93, 0.93, 6.99], [-4.52, 4.57, 6.99], [-0.0, 3.65, 8.54], [-2.59, 1.86, 8.54], [-1.95, 3.68, 8.58], [-4.54, 1.84, 8.58], [-0.01, 0.91, 10.2], [-2.6, 4.6, 10.2], [-1.96, 0.93, 10.17], [-4.55, 4.58, 10.17], [-0.0, 3.67, 11.77], [-2.59, 1.84, 11.77], [-1.95, 3.67, 11.77], [-4.54, 1.84, 11.77], [-0.0, 0.92, 13.36], [-2.59, 4.59, 13.36], [-1.95, 0.92, 13.36], [-4.54, 4.59, 13.36], [-0.0, 3.67, 14.95], [-2.59, 1.84, 14.95], [-1.95, 3.67, 14.95], [-4.54, 1.84, 14.95], [-0.0, 0.92, 16.54], [-2.59, 4.59, 16.54], [-1.95, 0.92, 16.54], [-4.54, 4.59, 16.54], [-0.0, 3.67, 18.13], [-2.59, 1.84, 18.13], [-1.95, 3.67, 18.13], [-4.54, 1.84, 18.13], [-0.01, 0.92, 19.72], [-2.59, 4.6, 19.72], [-1.96, 0.92, 19.72], [-4.54, 4.59, 19.71], [-0.0, 3.67, 21.28], [-2.59, 1.85, 21.32], [-1.95, 3.69, 21.3], [-4.55, 1.83, 21.31], [-0.01, 0.91, 22.93], [-2.59, 4.62, 22.94], [-1.95, 0.93, 22.92], [-4.53, 4.59, 22.89], [-0.13, 3.5, 24.24], [-2.67, 1.97, 24.44], [-1.93, 3.71, 24.47], [-4.52, 1.8, 24.49], [-5.31, 0.73, 7.22], [-7.9, 4.78, 7.22], [-7.12, 0.93, 6.99], [-9.71, 4.57, 6.99], [-5.18, 3.65, 8.54], [-7.77, 1.86, 8.54], [-7.13, 3.68, 8.58], [-9.72, 1.84, 8.58], [-5.19, 0.91, 10.2], [-7.78, 4.6, 10.2], [-7.14, 0.93, 10.17], [-9.73, 4.58, 10.17], [-5.18, 3.67, 11.77], [-7.77, 1.84, 11.77], [-7.14, 3.67, 11.77], [-9.73, 1.84, 11.77], [-5.18, 0.92, 13.36], [-7.77, 4.59, 13.36], [-7.14, 0.92, 13.36], [-9.73, 4.59, 13.36], [-5.18, 3.67, 14.95], [-7.77, 1.84, 14.95], [-7.14, 3.67, 14.95], [-9.73, 1.84, 14.95], [-5.18, 0.92, 16.54], [-7.77, 4.59, 16.54], [-7.14, 0.92, 16.54], [-9.73, 4.59, 16.54], [-5.18, 3.67, 18.13], [-7.77, 1.84, 18.13], [-7.14, 3.67, 18.13], [-9.73, 1.84, 18.13], [-5.18, 0.92, 19.73], [-7.77, 4.59, 19.72], [-7.13, 0.91, 19.71], [-9.72, 4.6, 19.71], [-5.18, 3.67, 21.3], [-7.77, 1.84, 21.28], [-7.13, 3.68, 21.3], [-9.73, 1.83, 21.3], [-5.16, 0.9, 22.95], [-7.76, 4.6, 22.93], [-7.12, 0.9, 22.88], [-9.71, 4.61, 22.88], [-5.25, 3.5, 24.33], [-7.88, 2.02, 24.23], [-7.1, 3.66, 24.45], [-9.69, 1.84, 24.45], [-1.89, 4.32, 46.77], [-4.75, 1.45, 46.67], [-1.17, 3.21, 44.9], [-5.52, 2.48, 44.8], [-3.27, 0.08, 45.44], [-7.35, 1.44, 43.77], [-9.72, 4.33, 43.71], [-4.5, 4.27, 43.73], [-2.19, 1.43, 43.68], [-5.93, 0.07, 42.27], [-0.77, 0.12, 42.28], [-8.54, 2.87, 42.26], [-2.14, 4.21, 40.92], [-4.57, 1.55, 40.85], [-9.74, 1.39, 40.83], [-7.32, 4.28, 40.78], [-0.75, 2.86, 39.43], [-5.95, 2.86, 39.43], [-3.35, 0.1, 39.41], [-7.33, 1.46, 38.07], [-9.75, 4.3, 38.01], [-4.55, 4.15, 37.98], [-2.14, 1.52, 37.93], [-5.93, 0.1, 36.58], [-0.77, 0.11, 36.58], [-8.53, 2.86, 36.57], [-2.15, 4.21, 35.22], [-4.57, 1.55, 35.16], [-9.74, 1.39, 35.13], [-7.32, 4.28, 35.08], [-0.75, 2.86, 33.73], [-5.95, 2.86, 33.73], [-3.35, 0.1, 33.72], [-7.33, 1.44, 32.38], [-9.75, 4.32, 32.33], [-4.57, 4.16, 32.26], [-2.14, 1.51, 32.21], [-5.94, 0.13, 30.9], [-0.76, 0.09, 30.88], [-8.55, 2.85, 30.92], [-2.19, 4.25, 29.49], [-4.5, 1.53, 29.43], [-9.71, 1.39, 29.45], [-7.41, 4.29, 29.39], [-1.09, 2.58, 28.22], [-5.62, 3.22, 28.32], [-3.25, 0.14, 27.82], [-5.04, 4.69, 26.64], [-1.53, 1.01, 26.53]], "relaxed_positions_A": [[-0.13, 0.73, 7.22], [-2.72, 4.78, 7.22], [-1.93, 0.93, 6.99], [-4.52, 4.57, 6.99], [-0.0, 3.65, 8.54], [-2.59, 1.86, 8.54], [-1.95, 3.68, 8.58], [-4.54, 1.84, 8.58], [-0.01, 0.91, 10.2], [-2.6, 4.6, 10.2], [-1.96, 0.93, 10.17], [-4.55, 4.58, 10.17], [-0.0, 3.67, 11.77], [-2.59, 1.84, 11.77], [-1.95, 3.67, 11.77], [-4.54, 1.84, 11.77], [-0.0, 0.92, 13.36], [-2.59, 4.59, 13.36], [-1.95, 0.92, 13.36], [-4.54, 4.59, 13.36], [-0.0, 3.67, 14.95], [-2.59, 1.84, 14.95], [-1.95, 3.67, 14.95], [-4.54, 1.84, 14.95], [-0.0, 0.92, 16.54], [-2.59, 4.59, 16.54], [-1.95, 0.92, 16.54], [-4.54, 4.59, 16.54], [-0.0, 3.67, 18.13], [-2.59, 1.84, 18.13], [-1.95, 3.67, 18.13], [-4.54, 1.84, 18.13], [-0.0, 0.92, 19.72], [-2.59, 4.6, 19.72], [-1.95, 0.92, 19.72], [-4.54, 4.59, 19.72], [-0.0, 3.67, 21.28], [-2.59, 1.85, 21.31], [-1.95, 3.69, 21.31], [-4.55, 1.83, 21.31], [-0.01, 0.91, 22.93], [-2.59, 4.62, 22.94], [-1.96, 0.94, 22.92], [-4.54, 4.58, 22.9], [-0.13, 3.51, 24.24], [-2.68, 1.97, 24.42], [-1.94, 3.71, 24.49], [-4.53, 1.8, 24.51], [-5.31, 0.73, 7.22], [-7.9, 4.78, 7.22], [-7.12, 0.93, 6.99], [-9.71, 4.57, 6.99], [-5.18, 3.65, 8.54], [-7.77, 1.86, 8.54], [-7.13, 3.68, 8.58], [-9.72, 1.84, 8.58], [-5.19, 0.91, 10.2], [-7.78, 4.6, 10.2], [-7.14, 0.93, 10.17], [-9.73, 4.58, 10.17], [-5.18, 3.67, 11.77], [-7.77, 1.84, 11.77], [-7.14, 3.67, 11.77], [-9.73, 1.84, 11.77], [-5.18, 0.92, 13.36], [-7.77, 4.59, 13.36], [-7.14, 0.92, 13.36], [-9.73, 4.59, 13.36], [-5.18, 3.67, 14.95], [-7.77, 1.84, 14.95], [-7.14, 3.67, 14.95], [-9.73, 1.84, 14.95], [-5.18, 0.92, 16.54], [-7.77, 4.59, 16.54], [-7.14, 0.92, 16.54], [-9.73, 4.59, 16.54], [-5.18, 3.67, 18.13], [-7.77, 1.84, 18.13], [-7.14, 3.67, 18.13], [-9.73, 1.84, 18.13], [-5.18, 0.92, 19.72], [-7.77, 4.59, 19.72], [-7.13, 0.91, 19.71], [-9.72, 4.6, 19.71], [-5.18, 3.66, 21.29], [-7.77, 1.84, 21.28], [-7.14, 3.67, 21.3], [-9.73, 1.83, 21.31], [-5.16, 0.9, 22.95], [-7.77, 4.6, 22.93], [-7.12, 0.9, 22.89], [-9.72, 4.61, 22.89], [-5.27, 3.49, 24.3], [-7.89, 2.01, 24.23], [-7.12, 3.66, 24.48], [-9.7, 1.84, 24.47], [-1.89, 4.32, 46.75], [-4.75, 1.45, 46.66], [-1.16, 3.21, 44.88], [-5.51, 2.48, 44.79], [-3.27, 0.08, 45.42], [-7.35, 1.44, 43.75], [-9.72, 4.33, 43.69], [-4.5, 4.27, 43.72], [-2.18, 1.43, 43.67], [-5.93, 0.07, 42.26], [-0.76, 0.12, 42.27], [-8.53, 2.87, 42.24], [-2.13, 4.21, 40.91], [-4.56, 1.55, 40.84], [-9.73, 1.39, 40.82], [-7.31, 4.28, 40.76], [-0.74, 2.86, 39.42], [-5.95, 2.86, 39.41], [-3.34, 0.1, 39.4], [-7.32, 1.46, 38.06], [-9.74, 4.31, 37.99], [-4.55, 4.15, 37.97], [-2.13, 1.52, 37.91], [-5.92, 0.1, 36.57], [-0.76, 0.11, 36.56], [-8.52, 2.86, 36.55], [-2.14, 4.21, 35.21], [-4.56, 1.55, 35.14], [-9.73, 1.39, 35.12], [-7.31, 4.28, 35.06], [-0.74, 2.86, 33.72], [-5.95, 2.86, 33.71], [-3.34, 0.1, 33.7], [-7.32, 1.44, 32.38], [-9.73, 4.33, 32.34], [-4.56, 4.16, 32.26], [-2.13, 1.51, 32.21], [-5.94, 0.14, 30.85], [-0.74, 0.08, 30.86], [-8.54, 2.85, 30.92], [-2.2, 4.24, 29.52], [-4.49, 1.54, 29.44], [-9.71, 1.41, 29.44], [-7.39, 4.28, 29.38], [-1.11, 2.6, 28.18], [-5.62, 3.2, 28.27], [-3.23, 0.14, 27.81], [-5.02, 4.69, 26.63], [-1.51, 1.0, 26.52]], "largest_force_eV_per_A": 0.028}, "notes_on_the_results": {"warnings": ["ZnAl₂Se₄'s bare levels, and so the dipole, are those of its partly filled plane, and may be far from a real surface's. So may the line-up, where the crystals hardly bond."]}, "run_times": ["structure search with the learned potential PET-MAD and D3 (145 atoms): 576 s on 16 vCPUs (AMD EPYC).", "r²SCAN+rVV10 potentials and edges of a bulk crystal in our DFT code, 2 runs (4 to 7 atoms): 6 to 7 s each on 16 vCPUs (AMD EPYC, Intel Xeon).", "HSE06 band edges of a bulk crystal in our DFT code, 2 runs (4 to 7 atoms): 9 to 12 s each on 16 vCPUs (AMD EPYC, Intel Xeon).", "r²SCAN+rVV10 relaxation of a slab in our DFT code, 3 runs (49 to 145 atoms): 68 to 524 s each on 16 vCPUs (Intel Xeon).", "r²SCAN+rVV10 single point of a slab in our DFT code, 3 runs (49 to 145 atoms): 29 to 381 s each on 16 vCPUs (Intel Xeon)."]}